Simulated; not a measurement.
{"series": "Wet etching by water, helped by F⁻, with 3 further water molecules: Si(SiH₃)–SiH₃, with OH or F on the centre", "what_changes": "the number of F groups on the centre", "about": "These values are gathered from the members' own records, and the series may have further members that aren't given here. A pair of members is compared in the methods that have both. The methods disagree on it if two put it in opposite orders, each by more than any stated margin, and it's otherwise too close to tell if one is within that margin. Signs are counted likewise. A percentage is null where the mean size is within the margin. Agreement between methods doesn't show that they're right.", "quantities": [{"quantity": "the free-energy barrier at 25 °C, in kJ/mol, as the largest rise from the separate reactants, their complex or an intermediate", "methods_and_checks": ["Each cluster is a free molecule, whose name gives the bond that breaks after a dash, or as atoms 1 and 2 of its SMILES, and one step's rate isn't a film's etch rate. The functionals' values are def2-TZVPD single points by PySCF 2.15.1, in SMD water unless another continuum is named, on B3LYP-D4's structures, which a learned potential proposed, and with B3LYP-D4's vibrations. Any CCSD(T) is Psi4 1.11's DLPNO, with MP2's correction to the basis limit and ωB97M-V's solvation. The separate reactants are the cluster alone, and the etchant with its waters, each at 1 mol/L but for water, which is pure. Every method's barrier is along the path whose top is the lowest found by ωB97M-V, though it may start from a minimum beside that path, and every method's highest free energy is on that same path, which needn't be the lowest by the other methods. These calculations missed their check against measurements. ωB97M-V's barriers are 13 kJ/mol (17%) off on average for molecules in water, and order 49 of 53 clearly different pairs rightly, but its differences are about as far off as the measured ones are large. Against films' etch rates it's 27 kJ/mol (30%) off for Si, Ge and their compounds, and 44 (54%) too low for metals' oxides. It orders only 24 of 35 clear pairs of films rightly, and wrongly makes nitride faster than silica in dilute HF, and Ge slower than Si in H₂O₂.", "Water's own path also runs in such a bath, so a barrier above water's doesn't mean that this etchant slows the step."], "members": [{"member": "Si(SiH₃)(OH)₂–SiH₃", "note": "Associative.", "ωB97M-V": 88.0, "PBE0-D3(BJ)": 88.8, "r²SCAN-D4": 83.3, "LC-ωPBE-D3(BJ)": 101.5, "CCSD(T)": 96.5, "ωB97M-V in C-PCM": 78.5}, {"member": "Si(SiH₃)F₂–SiH₃", "note": "Associative.", "ωB97M-V": 70.4, "PBE0-D3(BJ)": 70.2, "r²SCAN-D4": 64.1, "LC-ωPBE-D3(BJ)": 92.0, "CCSD(T)": 86.7, "ωB97M-V in C-PCM": 62.6}], "agreement": {"margin": 4.0, "all methods": {"on_each_member's_sign": {"agree": 2, "disagree": 0}, "on_each_pair's_order": {"agree": 1, "disagree": 0}}, "PBE0-D3(BJ) against ωB97M-V": {"on_each_member's_sign": {"agree": 2, "disagree": 0}, "on_each_pair's_order": {"agree": 1, "disagree": 0}, "mean_difference": 0.3, "mean_absolute_difference_as_percent_of_the_mean_size": 0.6, "mean_absolute_difference_in_changes_between_members_as_percent_of_their_mean_size": 5.7}, "r²SCAN-D4 against ωB97M-V": {"on_each_member's_sign": {"agree": 2, "disagree": 0}, "on_each_pair's_order": {"agree": 1, "disagree": 0}, "mean_difference": -5.5, "mean_absolute_difference_as_percent_of_the_mean_size": 6.9, "mean_absolute_difference_in_changes_between_members_as_percent_of_their_mean_size": 9.1}, "LC-ωPBE-D3(BJ) against ωB97M-V": {"on_each_member's_sign": {"agree": 2, "disagree": 0}, "on_each_pair's_order": {"agree": 1, "disagree": 0}, "mean_difference": 17.5, "mean_absolute_difference_as_percent_of_the_mean_size": 22.2, "mean_absolute_difference_in_changes_between_members_as_percent_of_their_mean_size": 46.0}, "CCSD(T) against ωB97M-V": {"on_each_member's_sign": {"agree": 2, "disagree": 0}, "on_each_pair's_order": {"agree": 1, "disagree": 0}, "mean_difference": 12.4, "mean_absolute_difference_as_percent_of_the_mean_size": 15.7, "mean_absolute_difference_in_changes_between_members_as_percent_of_their_mean_size": 44.3}, "ωB97M-V in C-PCM against ωB97M-V": {"on_each_member's_sign": {"agree": 2, "disagree": 0}, "on_each_pair's_order": {"agree": 1, "disagree": 0}, "mean_difference": -8.65, "mean_absolute_difference_as_percent_of_the_mean_size": 10.9, "mean_absolute_difference_in_changes_between_members_as_percent_of_their_mean_size": 9.7}}}, {"quantity": "the path's highest free energy above the separate reactants at 25 °C, in kJ/mol", "methods_and_checks": ["Each cluster is a free molecule, whose name gives the bond that breaks after a dash, or as atoms 1 and 2 of its SMILES, and one step's rate isn't a film's etch rate. The functionals' values are def2-TZVPD single points by PySCF 2.15.1, in SMD water unless another continuum is named, on B3LYP-D4's structures, which a learned potential proposed, and with B3LYP-D4's vibrations. Any CCSD(T) is Psi4 1.11's DLPNO, with MP2's correction to the basis limit and ωB97M-V's solvation. The separate reactants are the cluster alone, and the etchant with its waters, each at 1 mol/L but for water, which is pure. Every method's barrier is along the path whose top is the lowest found by ωB97M-V, though it may start from a minimum beside that path, and every method's highest free energy is on that same path, which needn't be the lowest by the other methods. These calculations missed their check against measurements. ωB97M-V's barriers are 13 kJ/mol (17%) off on average for molecules in water, and order 49 of 53 clearly different pairs rightly, but its differences are about as far off as the measured ones are large. Against films' etch rates it's 27 kJ/mol (30%) off for Si, Ge and their compounds, and 44 (54%) too low for metals' oxides. It orders only 24 of 35 clear pairs of films rightly, and wrongly makes nitride faster than silica in dilute HF, and Ge slower than Si in H₂O₂.", "Water's own path also runs in such a bath, so a barrier above water's doesn't mean that this etchant slows the step."], "members": [{"member": "Si(SiH₃)(OH)₂–SiH₃", "ωB97M-V": 88.0, "PBE0-D3(BJ)": 88.8, "r²SCAN-D4": 83.3, "LC-ωPBE-D3(BJ)": 101.5, "CCSD(T)": 96.5, "ωB97M-V in C-PCM": 78.5}, {"member": "Si(SiH₃)F₂–SiH₃", "ωB97M-V": 70.4, "PBE0-D3(BJ)": 70.2, "r²SCAN-D4": 64.1, "LC-ωPBE-D3(BJ)": 92.0, "CCSD(T)": 86.7, "ωB97M-V in C-PCM": 59.4}], "agreement": {"margin": 4.0, "all methods": {"on_each_member's_sign": {"agree": 2, "disagree": 0}, "on_each_pair's_order": {"agree": 1, "disagree": 0}}, "PBE0-D3(BJ) against ωB97M-V": {"on_each_member's_sign": {"agree": 2, "disagree": 0}, "on_each_pair's_order": {"agree": 1, "disagree": 0}, "mean_difference": 0.3, "mean_absolute_difference_as_percent_of_the_mean_size": 0.6, "mean_absolute_difference_in_changes_between_members_as_percent_of_their_mean_size": 5.7}, "r²SCAN-D4 against ωB97M-V": {"on_each_member's_sign": {"agree": 2, "disagree": 0}, "on_each_pair's_order": {"agree": 1, "disagree": 0}, "mean_difference": -5.5, "mean_absolute_difference_as_percent_of_the_mean_size": 6.9, "mean_absolute_difference_in_changes_between_members_as_percent_of_their_mean_size": 9.1}, "LC-ωPBE-D3(BJ) against ωB97M-V": {"on_each_member's_sign": {"agree": 2, "disagree": 0}, "on_each_pair's_order": {"agree": 1, "disagree": 0}, "mean_difference": 17.5, "mean_absolute_difference_as_percent_of_the_mean_size": 22.2, "mean_absolute_difference_in_changes_between_members_as_percent_of_their_mean_size": 46.0}, "CCSD(T) against ωB97M-V": {"on_each_member's_sign": {"agree": 2, "disagree": 0}, "on_each_pair's_order": {"agree": 1, "disagree": 0}, "mean_difference": 12.4, "mean_absolute_difference_as_percent_of_the_mean_size": 15.7, "mean_absolute_difference_in_changes_between_members_as_percent_of_their_mean_size": 44.3}, "ωB97M-V in C-PCM against ωB97M-V": {"on_each_member's_sign": {"agree": 2, "disagree": 0}, "on_each_pair's_order": {"agree": 1, "disagree": 0}, "mean_difference": -10.3, "mean_absolute_difference_as_percent_of_the_mean_size": 12.9, "mean_absolute_difference_in_changes_between_members_as_percent_of_their_mean_size": 8.5}}}]}